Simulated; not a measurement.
{"series": "Ordered monolayers: R–OH → RO* + H*; bare MgO(100); 4.55 molecules per nm²", "what_changes": "the tail", "about": "These values are gathered from the members' own records, and the series may have further members that aren't given here. A pair of members is compared in the methods that have both. The methods disagree on it if two put it in opposite orders, each by more than any stated margin, and it's otherwise too close to tell if one is within that margin. Signs are counted likewise. A percentage is null where the mean size is within the margin. Agreement between methods doesn't show that they're right.", "quantities": [{"quantity": "the energy of the equation, per molecule, in eV", "methods_and_checks": ["Plane-wave PAW DFT in VASP 6.6.1, at 0 K with no vibrations. rev-vdW-DF2 relaxed the structures, and r²SCAN+rVV10, optB88-vdW and BEEF-vdW are single points on those. These calculations missed our marks against measured monolayers, as their changes of work function are off by 69 to 87%, mostly too negative, and their energies are unchecked. A second, harder search of 55 random layers found a packing over 0.1 eV lower for 3 of them, by up to 0.3 eV (16%). It moved their changes of work function, which depend strongly on the packing, by about 0.14 eV (12%) on average, and by up to 1.6 eV."], "members": [{"member": "R = butyl", "note": "Protons moved as it relaxed. In each cell the molecules have given 1 to the face, where by the equation they give 2. The values are of the relaxed structure.", "rev-vdW-DF2": -1.03, "r²SCAN+rVV10": -1.13, "optB88-vdW": -1.22, "BEEF-vdW": -0.79}, {"member": "R = phenyl", "note": "Protons moved as it relaxed. In each cell the molecules have given 1 to the face, where by the equation they give 2. The values are of the relaxed structure.", "rev-vdW-DF2": -1.03, "r²SCAN+rVV10": -1.16, "optB88-vdW": -1.23, "BEEF-vdW": -0.76}, {"member": "R = octyl", "note": "Protons moved as it relaxed. In each cell the molecules have given 1 to the face, where by the equation they give 2. The values are of the relaxed structure.", "rev-vdW-DF2": -1.37, "r²SCAN+rVV10": -1.47, "optB88-vdW": -1.7, "BEEF-vdW": -1.04}, {"member": "R = dodecyl", "note": "Protons moved as it relaxed. In each cell the molecules have given 1 to the face, where by the equation they give 2. The values are of the relaxed structure.", "rev-vdW-DF2": -1.72, "r²SCAN+rVV10": -1.84, "optB88-vdW": -2.19, "BEEF-vdW": -1.31}, {"member": "R = octadecyl", "note": "Protons moved as it relaxed. In each cell the molecules have given 1 to the face, where by the equation they give 2. The values are of the relaxed structure.", "rev-vdW-DF2": -2.27, "r²SCAN+rVV10": -2.39, "optB88-vdW": -2.96, "BEEF-vdW": -1.71}], "agreement": {"margin": 0.1, "all methods": {"on_each_member's_sign": {"agree": 5, "disagree": 0}, "on_each_pair's_order": {"agree": 9, "disagree": 0, "too_close_to_tell": 1}}, "r²SCAN+rVV10 against rev-vdW-DF2": {"on_each_member's_sign": {"agree": 5, "disagree": 0}, "on_each_pair's_order": {"agree": 9, "disagree": 0, "too_close_to_tell": 1}, "mean_difference": -0.114, "mean_absolute_difference_as_percent_of_the_mean_size": 7.7, "mean_absolute_difference_in_changes_between_members_as_percent_of_their_mean_size": 2.5}, "optB88-vdW against rev-vdW-DF2": {"on_each_member's_sign": {"agree": 5, "disagree": 0}, "on_each_pair's_order": {"agree": 9, "disagree": 0, "too_close_to_tell": 1}, "mean_difference": -0.376, "mean_absolute_difference_as_percent_of_the_mean_size": 25.3, "mean_absolute_difference_in_changes_between_members_as_percent_of_their_mean_size": 40.1}, "BEEF-vdW against rev-vdW-DF2": {"on_each_member's_sign": {"agree": 5, "disagree": 0}, "on_each_pair's_order": {"agree": 9, "disagree": 0, "too_close_to_tell": 1}, "mean_difference": 0.362, "mean_absolute_difference_as_percent_of_the_mean_size": 24.4, "mean_absolute_difference_in_changes_between_members_as_percent_of_their_mean_size": 24.6}}}, {"quantity": "the change of work function, in eV", "methods_and_checks": ["Plane-wave PAW DFT in VASP 6.6.1, at 0 K with no vibrations. rev-vdW-DF2 relaxed the structures, and r²SCAN+rVV10, optB88-vdW and BEEF-vdW are single points on those. These calculations missed our marks against measured monolayers, as their changes of work function are off by 69 to 87%, mostly too negative, and their energies are unchecked. A second, harder search of 55 random layers found a packing over 0.1 eV lower for 3 of them, by up to 0.3 eV (16%). It moved their changes of work function, which depend strongly on the packing, by about 0.14 eV (12%) on average, and by up to 1.6 eV."], "members": [{"member": "R = butyl", "note": "Protons moved as it relaxed. In each cell the molecules have given 1 to the face, where by the equation they give 2. The values are of the relaxed structure.", "rev-vdW-DF2": 0.04, "r²SCAN+rVV10": 0.1, "optB88-vdW": 0.04, "BEEF-vdW": 0.11}, {"member": "R = phenyl", "note": "Protons moved as it relaxed. In each cell the molecules have given 1 to the face, where by the equation they give 2. The values are of the relaxed structure.", "rev-vdW-DF2": 0.84, "r²SCAN+rVV10": 0.94, "optB88-vdW": 0.84, "BEEF-vdW": 0.94}, {"member": "R = octyl", "note": "Protons moved as it relaxed. In each cell the molecules have given 1 to the face, where by the equation they give 2. The values are of the relaxed structure.", "rev-vdW-DF2": 0.03, "r²SCAN+rVV10": 0.1, "optB88-vdW": 0.03, "BEEF-vdW": 0.1}, {"member": "R = dodecyl", "note": "Protons moved as it relaxed. In each cell the molecules have given 1 to the face, where by the equation they give 2. The values are of the relaxed structure.", "rev-vdW-DF2": 0.03, "r²SCAN+rVV10": 0.1, "optB88-vdW": 0.03, "BEEF-vdW": 0.1}, {"member": "R = octadecyl", "note": "Protons moved as it relaxed. In each cell the molecules have given 1 to the face, where by the equation they give 2. The values are of the relaxed structure.", "rev-vdW-DF2": 0.01, "r²SCAN+rVV10": 0.08, "optB88-vdW": 0.01, "BEEF-vdW": 0.08}], "agreement": {"margin": 0.3, "all methods": {"on_each_member's_sign": {"agree": 1, "disagree": 0, "too_close_to_tell": 4}, "on_each_pair's_order": {"agree": 4, "disagree": 0, "too_close_to_tell": 6}}, "r²SCAN+rVV10 against rev-vdW-DF2": {"on_each_member's_sign": {"agree": 1, "disagree": 0, "too_close_to_tell": 4}, "on_each_pair's_order": {"agree": 4, "disagree": 0, "too_close_to_tell": 6}, "mean_difference": 0.074, "mean_absolute_difference_as_percent_of_the_mean_size": null, "mean_absolute_difference_in_changes_between_members_as_percent_of_their_mean_size": 4.8}, "optB88-vdW against rev-vdW-DF2": {"on_each_member's_sign": {"agree": 1, "disagree": 0, "too_close_to_tell": 4}, "on_each_pair's_order": {"agree": 4, "disagree": 0, "too_close_to_tell": 6}, "mean_difference": 0.0, "mean_absolute_difference_as_percent_of_the_mean_size": null, "mean_absolute_difference_in_changes_between_members_as_percent_of_their_mean_size": 0.0}, "BEEF-vdW against rev-vdW-DF2": {"on_each_member's_sign": {"agree": 1, "disagree": 0, "too_close_to_tell": 4}, "on_each_pair's_order": {"agree": 4, "disagree": 0, "too_close_to_tell": 6}, "mean_difference": 0.076, "mean_absolute_difference_as_percent_of_the_mean_size": null, "mean_absolute_difference_in_changes_between_members_as_percent_of_their_mean_size": 3.6}}}]}